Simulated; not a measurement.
{"series": "Core-level shifts of the host's atoms around native defects in bixbyite In₂O₃", "what_changes": "the defect, its site and its charge", "about": "These values are gathered from the members' own records, and the series may have further members that aren't given here. A pair of members is compared in the methods that have both. The methods disagree on it if two put it in opposite orders, each by more than any stated margin, and it's otherwise too close to tell if one is within that margin. Signs are counted likewise. A percentage is null where the mean size is within the margin. Agreement between methods doesn't show that they're right.", "quantities": [{"quantity": "the O 1s shift of any O that is bonded to H, or else of the defect's own O, or else of the one whose bonds it changes most, or if our count of bonds finds none, of the one within 5.5 Å that has the largest initial-state shift, against its own site in the perfect crystal (or, if it's on none, the mean of the sites), in eV", "methods_and_checks": ["Each is a ΔSCF shift in VASP, with a whole core hole, on r²SCAN's structure in a cell of 160 sites, and is positive for a higher binding energy. A small v is a vacancy. This method missed its lab check: r²SCAN's shifts of hosts' atoms were a mean 56% off those measured for the same bonds at surfaces, at interfaces and in films, mostly too large at charged defects and too small at neutral ones, and its shifts of guests were 89% off. That of Si–H in silicon had the wrong sign, and no metal's line was checked."], "members": [{"member": "O_i(+2)", "note": "The O is part of the defect itself, on no site of O's own or sharing one, and has 2 O at 1.44 to 1.46 Å and 1 In at 2.40 Å. With the hole the lowest empty level lies only 0.14 eV in r²SCAN and 0.10 eV in PBEsol above the highest filled one, at this k-point, and the far atoms feel only part of the charge that they do of a hole in the perfect crystal (65% in PBEsol). So some charge may have fallen towards that hole, or another final state may lie close by, and this shift is less sure.", "r²SCAN": 5.85, "HSE06": 6.18, "PBEsol": 5.54}, {"member": "O_i(-2)", "note": "The O is part of the defect itself, on no site of O's own or sharing one, and has 4 In at 2.14 to 2.21 Å and 6 O at 2.56 to 2.61 Å.", "r²SCAN": -2.16, "HSE06": -2.18, "PBEsol": -1.99}, {"member": "O_i(0)", "note": "The O is part of the defect itself, on no site of O's own or sharing one, and has 1 O at 1.50 Å and 2 In at 2.09 to 2.16 Å.", "r²SCAN": 1.68, "HSE06": 1.81, "PBEsol": 1.55}, {"member": "O_i–O_i(-2)", "note": "The O is part of the defect itself, on no site of O's own or sharing one, and has 1 O at 1.50 Å and 2 In at 2.09 to 2.14 Å. Another O shifts the other way, by -1.98 eV in r²SCAN.", "r²SCAN": 1.0, "HSE06": 1.12, "PBEsol": 0.89}, {"member": "O_i–O_i(0)", "note": "The O is part of the defect itself, on no site of O's own or sharing one, and has 1 O at 1.49 Å and 2 In at 2.09 to 2.18 Å.", "r²SCAN": 1.64, "HSE06": 1.77, "PBEsol": 1.51}, {"member": "v_In(-3)", "note": "The O is on or near a site of its own, 2.5 Å from the nearest part of the defect, and has 3 In at 2.04 to 2.13 Å. The empty site of In is of kind 1 of 2, which has 6 O at 2.18 Å in the perfect crystal.", "r²SCAN": -1.77, "HSE06": -1.81, "PBEsol": -1.7}, {"member": "v_In–v_O(-1)", "note": "The O is on or near a site of its own, 2.5 Å from the nearest part of the defect, and has 3 In at 2.05 to 2.10 Å. The empty site of In is of kind 2 of 2, which has 6 O at 2.13 to 2.23 Å in the perfect crystal.", "r²SCAN": -1.25, "HSE06": -1.29, "PBEsol": -1.18}, {"member": "v_O(+2)", "note": "The O is on or near a site of its own, 2.8 Å from the nearest part of the defect, and has 4 In at 2.06 to 2.43 Å.", "r²SCAN": 0.86, "HSE06": 0.88, "PBEsol": 0.8}, {"member": "v_O(0)", "note": "The O is on or near a site of its own, 2.7 Å from the nearest part of the defect, and has 4 In at 2.12 to 2.25 Å. It was chosen for its initial-state shift. In the search for starts, HSE06 made this charge the lowest at no Fermi level in the gap. With the hole the far atoms feel only part of the charge that they do of a hole in the perfect crystal (72% in PBEsol). So some charge may have fallen towards that hole, or another final state may lie close by, and this shift is less sure.", "r²SCAN": 0.07, "HSE06": 0.01, "PBEsol": 0.2}, {"member": "v_O–v_O(+2)", "note": "The O is on or near a site of its own, 2.7 Å from the nearest part of the defect, and has 4 In at 2.14 to 2.24 Å. It was chosen for its initial-state shift.", "r²SCAN": 0.93, "HSE06": 0.94, "PBEsol": 0.92}], "agreement": {"margin": 0.1, "all methods": {"on_each_member's_sign": {"agree": 9, "disagree": 0, "too_close_to_tell": 1}, "on_each_pair's_order": {"agree": 41, "disagree": 0, "too_close_to_tell": 4}}, "HSE06 against r²SCAN": {"on_each_member's_sign": {"agree": 9, "disagree": 0, "too_close_to_tell": 1}, "on_each_pair's_order": {"agree": 42, "disagree": 0, "too_close_to_tell": 3}, "mean_difference": 0.058, "mean_absolute_difference_as_percent_of_the_mean_size": 5.2, "mean_absolute_difference_in_changes_between_members_as_percent_of_their_mean_size": 5.3}, "PBEsol against r²SCAN": {"on_each_member's_sign": {"agree": 9, "disagree": 0, "too_close_to_tell": 1}, "on_each_pair's_order": {"agree": 41, "disagree": 0, "too_close_to_tell": 4}, "mean_difference": -0.031, "mean_absolute_difference_as_percent_of_the_mean_size": 6.9, "mean_absolute_difference_in_changes_between_members_as_percent_of_their_mean_size": 6.8}}}, {"quantity": "the In 3d shift of the defect's own In, or else of the one whose bonds it changes most, or if our count of bonds finds none, of the one within 5.5 Å that has the largest initial-state shift, against its own site in the perfect crystal (or, if it's on none, the mean of the sites), in eV", "methods_and_checks": ["Each is a ΔSCF shift in VASP, with a whole core hole, on r²SCAN's structure in a cell of 160 sites, and is positive for a higher binding energy. A small v is a vacancy. This method missed its lab check: r²SCAN's shifts of hosts' atoms were a mean 56% off those measured for the same bonds at surfaces, at interfaces and in films, mostly too large at charged defects and too small at neutral ones, and its shifts of guests were 89% off. That of Si–H in silicon had the wrong sign, and no metal's line was checked."], "members": [{"member": "O_i(+2)", "note": "The In is on or near a site of its own, 4.3 Å from the nearest part of the defect, and has 5 O at 2.06 to 2.20 Å.", "r²SCAN": 0.92, "HSE06": 0.95, "PBEsol": 0.89}, {"member": "O_i(-2)", "note": "The In is on or near a site of its own, 2.1 Å from the nearest part of the defect, and has 7 O at 2.14 to 2.38 Å. It was chosen for its initial-state shift.", "r²SCAN": -0.99, "HSE06": -1.02, "PBEsol": -0.96}, {"member": "O_i(0)", "note": "The In is on or near a site of its own, 2.2 Å from the nearest part of the defect, and has 7 O at 2.16 to 2.24 Å.", "r²SCAN": -0.03, "HSE06": -0.04, "PBEsol": -0.04}, {"member": "O_i–O_i(-2)", "note": "The In is on or near a site of its own, 2.1 Å from the nearest part of the defect, and has 7 O at 2.14 to 2.27 Å.", "r²SCAN": -0.44, "HSE06": -0.44, "PBEsol": -0.45}, {"member": "O_i–O_i(0)", "note": "The In is on or near a site of its own, 2.2 Å from the nearest part of the defect, and has 7 O at 2.16 to 2.22 Å.", "r²SCAN": -0.03, "HSE06": -0.04, "PBEsol": -0.04}, {"member": "v_In(-3)", "note": "The In is on or near a site of its own, 3.3 Å from the nearest part of the defect, and has 6 O at 2.08 to 2.31 Å. It was chosen for its initial-state shift. The empty site of In is of kind 1 of 2, which has 6 O at 2.18 Å in the perfect crystal.", "r²SCAN": -1.27, "HSE06": -1.29, "PBEsol": -1.2}, {"member": "v_In–v_O(-1)", "note": "The In is on or near a site of its own, 2.4 Å from the nearest part of the defect, and has 5 O at 2.10 to 2.14 Å. The empty site of In is of kind 2 of 2, which has 6 O at 2.13 to 2.23 Å in the perfect crystal. Another In shifts the other way, by -0.81 eV in r²SCAN.", "r²SCAN": 0.36, "HSE06": 0.42, "PBEsol": 0.33}, {"member": "v_O(+2)", "note": "The In is on or near a site of its own, 2.4 Å from the nearest part of the defect, and has 5 O at 2.09 to 2.15 Å.", "r²SCAN": 1.1, "HSE06": 1.16, "PBEsol": 1.05}, {"member": "v_O(0)", "note": "The In is on or near a site of its own, 2.1 Å from the nearest part of the defect, and has 5 O at 2.12 to 2.24 Å. In the search for starts, HSE06 made this charge the lowest at no Fermi level in the gap. With the hole the far atoms feel only part of the charge that they do of a hole in the perfect crystal (51% in r²SCAN, 55% in HSE06 and 46% in PBEsol). So some charge may have fallen towards that hole, or another final state may lie close by, and this shift is less sure.", "r²SCAN": -0.32, "HSE06": -0.42, "PBEsol": -0.1}, {"member": "v_O–v_O(+2)", "note": "The In is on or near a site of its own, 2.0 Å from the nearest part of the defect, and has 4 O at 2.22 to 2.29 Å. With the hole the far atoms feel only part of the charge that they do of a hole in the perfect crystal (72% in PBEsol). So some charge may have fallen towards that hole, or another final state may lie close by, and this shift is less sure.", "r²SCAN": 0.36, "HSE06": 0.34, "PBEsol": 0.43}], "agreement": {"margin": 0.1, "all methods": {"on_each_member's_sign": {"agree": 7, "disagree": 0, "too_close_to_tell": 3}, "on_each_pair's_order": {"agree": 40, "disagree": 0, "too_close_to_tell": 5}}, "HSE06 against r²SCAN": {"on_each_member's_sign": {"agree": 8, "disagree": 0, "too_close_to_tell": 2}, "on_each_pair's_order": {"agree": 42, "disagree": 0, "too_close_to_tell": 3}, "mean_difference": -0.004, "mean_absolute_difference_as_percent_of_the_mean_size": 5.8, "mean_absolute_difference_in_changes_between_members_as_percent_of_their_mean_size": 5.8}, "PBEsol against r²SCAN": {"on_each_member's_sign": {"agree": 7, "disagree": 0, "too_close_to_tell": 3}, "on_each_pair's_order": {"agree": 41, "disagree": 0, "too_close_to_tell": 4}, "mean_difference": 0.025, "mean_absolute_difference_as_percent_of_the_mean_size": 9.1, "mean_absolute_difference_in_changes_between_members_as_percent_of_their_mean_size": 9.2}}}]}